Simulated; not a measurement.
{"series": "Wet etching of Ga(OH)₂(H₂O)–PH₂ by H₃PO₄", "what_changes": "the number of explicit waters", "about": "These values are gathered from the members' own records, and the series may have further members that aren't given here. A pair of members is compared in the methods that have both. The methods disagree on it if two put it in opposite orders, each by more than any stated margin, and it's otherwise too close to tell if one is within that margin. Signs are counted likewise. A percentage is null where the mean size is within the margin. Agreement between methods doesn't show that they're right.", "quantities": [{"quantity": "the free-energy barrier at 25 °C, in kJ/mol, as the largest rise from the separate reactants, their complex or an intermediate", "methods_and_checks": ["Each cluster is a free molecule, whose name gives the bond that breaks after a dash, or as atoms 1 and 2 of its SMILES, and one step's rate isn't a film's etch rate. The functionals' values are def2-TZVPD single points by PySCF 2.15.1, in SMD water unless another continuum is named, on B3LYP-D4's structures, which a learned potential proposed, and with B3LYP-D4's vibrations. Any CCSD(T) is Psi4 1.11's DLPNO, with MP2's correction to the basis limit and ωB97M-V's solvation. The separate reactants are the cluster alone, and the etchant with its waters, each at 1 mol/L but for water, which is pure. Every method's barrier is along the path whose top is the lowest found by ωB97M-V, though it may start from a minimum beside that path, and every method's highest free energy is on that same path, which needn't be the lowest by the other methods. These calculations missed their check against measurements. ωB97M-V's barriers are 13 kJ/mol (17%) off on average for molecules in water, and order 49 of 53 clearly different pairs rightly, but its differences are about as far off as the measured ones are large. Against films' etch rates it's 27 kJ/mol (30%) off for Si, Ge and their compounds, and 44 (54%) too low for metals' oxides. It orders only 24 of 35 clear pairs of films rightly, and wrongly makes nitride faster than silica in dilute HF, and Ge slower than Si in H₂O₂.", "A metal starts with at most four neighbours here, fewer than it has in many solids, and so may react far more easily than its film. Its levels include its uptake of water, which is taken to be fast, so they aren't like for like with a nonmetal's. It can take up only the case's own few waters, which it shares with any second metal, so it may still have too few."], "members": [{"member": "no further water molecules", "note": "Binding first.", "ωB97M-V": 64.0, "PBE0-D3(BJ)": 49.0, "r²SCAN-D4": 44.4, "LC-ωPBE-D3(BJ)": 47.5, "ωB97M-V in C-PCM": 56.0}, {"member": "1 further water molecule", "note": "Binding first.", "ωB97M-V": 63.5, "PBE0-D3(BJ)": 50.7, "r²SCAN-D4": 45.5, "LC-ωPBE-D3(BJ)": 46.8, "ωB97M-V in C-PCM": 59.6}, {"member": "2 further water molecules", "note": "Binding first.", "ωB97M-V": 66.7, "PBE0-D3(BJ)": 53.7, "r²SCAN-D4": 49.6, "LC-ωPBE-D3(BJ)": 51.6, "ωB97M-V in C-PCM": 67.2}, {"member": "3 further water molecules", "note": "Binding first.", "ωB97M-V": 68.9, "PBE0-D3(BJ)": 62.3, "r²SCAN-D4": 52.9, "LC-ωPBE-D3(BJ)": 56.6, "ωB97M-V in C-PCM": 72.7}, {"member": "4 further water molecules", "note": "Binding first.", "ωB97M-V": 66.0, "PBE0-D3(BJ)": 62.3, "r²SCAN-D4": 52.0, "LC-ωPBE-D3(BJ)": 55.7, "ωB97M-V in C-PCM": 69.8}, {"member": "6 further water molecules", "note": "Binding first.", "ωB97M-V": 69.0, "PBE0-D3(BJ)": 55.8, "r²SCAN-D4": 52.6, "LC-ωPBE-D3(BJ)": 51.9, "ωB97M-V in C-PCM": 74.1}], "agreement": {"margin": 4.0, "all methods": {"on_each_member's_sign": {"agree": 6, "disagree": 0}, "on_each_pair's_order": {"agree": 4, "disagree": 1, "too_close_to_tell": 10}}, "PBE0-D3(BJ) against ωB97M-V": {"on_each_member's_sign": {"agree": 6, "disagree": 0}, "on_each_pair's_order": {"agree": 4, "disagree": 0, "too_close_to_tell": 11}, "mean_difference": -10.7, "mean_absolute_difference_as_percent_of_the_mean_size": 16.2, "mean_absolute_difference_in_changes_between_members_as_percent_of_their_mean_size": null}, "r²SCAN-D4 against ωB97M-V": {"on_each_member's_sign": {"agree": 6, "disagree": 0}, "on_each_pair's_order": {"agree": 4, "disagree": 0, "too_close_to_tell": 11}, "mean_difference": -16.9, "mean_absolute_difference_as_percent_of_the_mean_size": 25.4, "mean_absolute_difference_in_changes_between_members_as_percent_of_their_mean_size": null}, "LC-ωPBE-D3(BJ) against ωB97M-V": {"on_each_member's_sign": {"agree": 6, "disagree": 0}, "on_each_pair's_order": {"agree": 4, "disagree": 0, "too_close_to_tell": 11}, "mean_difference": -14.7, "mean_absolute_difference_as_percent_of_the_mean_size": 22.1, "mean_absolute_difference_in_changes_between_members_as_percent_of_their_mean_size": null}, "ωB97M-V in C-PCM against ωB97M-V": {"on_each_member's_sign": {"agree": 6, "disagree": 0}, "on_each_pair's_order": {"agree": 4, "disagree": 0, "too_close_to_tell": 11}, "mean_difference": 0.217, "mean_absolute_difference_as_percent_of_the_mean_size": 6.3, "mean_absolute_difference_in_changes_between_members_as_percent_of_their_mean_size": null}}}, {"quantity": "the path's highest free energy above the separate reactants at 25 °C, in kJ/mol", "methods_and_checks": ["Each cluster is a free molecule, whose name gives the bond that breaks after a dash, or as atoms 1 and 2 of its SMILES, and one step's rate isn't a film's etch rate. The functionals' values are def2-TZVPD single points by PySCF 2.15.1, in SMD water unless another continuum is named, on B3LYP-D4's structures, which a learned potential proposed, and with B3LYP-D4's vibrations. Any CCSD(T) is Psi4 1.11's DLPNO, with MP2's correction to the basis limit and ωB97M-V's solvation. The separate reactants are the cluster alone, and the etchant with its waters, each at 1 mol/L but for water, which is pure. Every method's barrier is along the path whose top is the lowest found by ωB97M-V, though it may start from a minimum beside that path, and every method's highest free energy is on that same path, which needn't be the lowest by the other methods. These calculations missed their check against measurements. ωB97M-V's barriers are 13 kJ/mol (17%) off on average for molecules in water, and order 49 of 53 clearly different pairs rightly, but its differences are about as far off as the measured ones are large. Against films' etch rates it's 27 kJ/mol (30%) off for Si, Ge and their compounds, and 44 (54%) too low for metals' oxides. It orders only 24 of 35 clear pairs of films rightly, and wrongly makes nitride faster than silica in dilute HF, and Ge slower than Si in H₂O₂.", "A metal starts with at most four neighbours here, fewer than it has in many solids, and so may react far more easily than its film. Its levels include its uptake of water, which is taken to be fast, so they aren't like for like with a nonmetal's. It can take up only the case's own few waters, which it shares with any second metal, so it may still have too few."], "members": [{"member": "no further water molecules", "ωB97M-V": 18.9, "PBE0-D3(BJ)": -3.7, "r²SCAN-D4": -6.6, "LC-ωPBE-D3(BJ)": 0.6, "ωB97M-V in C-PCM": 11.9}, {"member": "1 further water molecule", "ωB97M-V": 24.5, "PBE0-D3(BJ)": 2.5, "r²SCAN-D4": -1.5, "LC-ωPBE-D3(BJ)": 7.1, "ωB97M-V in C-PCM": 17.9}, {"member": "2 further water molecules", "ωB97M-V": 27.2, "PBE0-D3(BJ)": 5.7, "r²SCAN-D4": 2.5, "LC-ωPBE-D3(BJ)": 11.7, "ωB97M-V in C-PCM": 19.4}, {"member": "3 further water molecules", "ωB97M-V": 29.9, "PBE0-D3(BJ)": 13.9, "r²SCAN-D4": 3.5, "LC-ωPBE-D3(BJ)": 16.5, "ωB97M-V in C-PCM": 23.0}, {"member": "4 further water molecules", "ωB97M-V": 30.8, "PBE0-D3(BJ)": 16.4, "r²SCAN-D4": 6.6, "LC-ωPBE-D3(BJ)": 18.2, "ωB97M-V in C-PCM": 25.9}, {"member": "6 further water molecules", "ωB97M-V": 30.9, "PBE0-D3(BJ)": 19.7, "r²SCAN-D4": 9.4, "LC-ωPBE-D3(BJ)": 18.7, "ωB97M-V in C-PCM": 32.0}], "agreement": {"margin": 4.0, "all methods": {"on_each_member's_sign": {"agree": 2, "disagree": 1, "too_close_to_tell": 3}, "on_each_pair's_order": {"agree": 8, "disagree": 0, "too_close_to_tell": 7}}, "PBE0-D3(BJ) against ωB97M-V": {"on_each_member's_sign": {"agree": 4, "disagree": 0, "too_close_to_tell": 2}, "on_each_pair's_order": {"agree": 8, "disagree": 0, "too_close_to_tell": 7}, "mean_difference": -17.9, "mean_absolute_difference_as_percent_of_the_mean_size": 66.4, "mean_absolute_difference_in_changes_between_members_as_percent_of_their_mean_size": 104.5}, "r²SCAN-D4 against ωB97M-V": {"on_each_member's_sign": {"agree": 2, "disagree": 1, "too_close_to_tell": 3}, "on_each_pair's_order": {"agree": 8, "disagree": 0, "too_close_to_tell": 7}, "mean_difference": -24.7, "mean_absolute_difference_as_percent_of_the_mean_size": 91.4, "mean_absolute_difference_in_changes_between_members_as_percent_of_their_mean_size": 37.6}, "LC-ωPBE-D3(BJ) against ωB97M-V": {"on_each_member's_sign": {"agree": 5, "disagree": 0, "too_close_to_tell": 1}, "on_each_pair's_order": {"agree": 8, "disagree": 0, "too_close_to_tell": 7}, "mean_difference": -14.9, "mean_absolute_difference_as_percent_of_the_mean_size": 55.1, "mean_absolute_difference_in_changes_between_members_as_percent_of_their_mean_size": 57.6}, "ωB97M-V in C-PCM against ωB97M-V": {"on_each_member's_sign": {"agree": 6, "disagree": 0}, "on_each_pair's_order": {"agree": 8, "disagree": 0, "too_close_to_tell": 7}, "mean_difference": -5.35, "mean_absolute_difference_as_percent_of_the_mean_size": 21.1, "mean_absolute_difference_in_changes_between_members_as_percent_of_their_mean_size": 62.6}}}]}